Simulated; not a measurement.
{"film": "amorphous In–Ga–Zn oxide (In:Ga:Zn = 3:1:1)", "defect": "one added F", "series": "Added F atoms in amorphous In–Ga–Zn oxide (In:Ga:Zn = 3:1:1), from site to site", "method": "Plane-wave PAW DFT in our DFT code, at the one k-point (¼, ¼, ¼) and at the film's own fixed lattice. r²SCAN found the structures, with the middle of a smooth cutoff at 330 eV in the searches and then at 540 eV. HSE06, DD-PBE0 and HISS are single points at those structures, at 510 eV. DD-PBE0 has 1/ε∞ = 0.26 of exact exchange, by the film's calculated ε∞, and HISS is a double range-separated hybrid. An even number of electrons was relaxed without spin, and then tested for a lower magnetic state in r²SCAN, but not in the hybrids. \"HSE06, relaxed\" is no single point, but has each structure converged again in HSE06. At each charge DFT relaxed starting structures about the site. Where a first round of those gave a form of the wanted sort, with an even number of electrons, a learned potential proposed more. The lowest form of that sort was taken, which needn't be the lowest in the cell. Where hops were searched, it then settled, step by step, into any lower minimum that it reaches with its charge kept, either over less than 0.2 eV or, if that minimum is no hop away, by a way no higher than its lowest hop. The film wasn't annealed about it. Only the ion F⁻ was searched, between the film's atoms or in the place of an O that it pushes out. The first starts lay within about 3.5 Å of the chosen O, and were followed wherever they relaxed to. A hop moves the defect by over 1.5 Å, or changes which anions are bonded to each other. It keeps its charge all the way, and in r²SCAN has a barrier back of at least 0.15 eV. Ways on which the charge leaves for a band weren't aimed at, and don't count. A move of under 2.5 Å counts only if the ion both loses a metal and gains one. Changing places with an O was hardly searched. A hop may only cross the void that it's in, and leaving that can take several times as much, so the lowest doesn't show how mobile it is. A hop's barrier is r²SCAN's highest saddle over the start, with no zero-point energy or correction for images. Where it has several, those within 0.1 eV of that one were tested too, and some lower ones, as where its prefactor is large. Its rate adds the waiting time over any of them that lengthens the wait by a quarter or more in some method. An untested one may still be the slowest. A rate is along that one way, and counts no time in any minimum but the start. A hop's end may fall further. A single hop may be undone, so these aren't the activation energies of diffusion. Climbing-image nudged elastic bands (NEBs) ran towards the likeliest neighbouring minima. A saddle was sought at each hump, and any that converged was relaxed down both sides, until saddles, or NEBs with no hump, joined the two ends, or a few rounds had run. The lowest hops found are given, with each sort of end in turn. Rates are from harmonic transition-state theory with quantum modes and no thermal expansion, times Skodje and Truhlar's tunnelling factor for a parabolic barrier. A prefactor is one saddle's rate divided by exp(−barrier/kT), so it includes the zero-point energy, which the barrier leaves out. Every method's rate has r²SCAN's prefactor, in which any other mode within 15 cm⁻¹ of zero counts as 15. The modes are the whole cell's, at the lower cutoff. Structures and charges are r²SCAN's. A way that was still unjoined after a few rounds of NEBs was dropped, unless those put it under every joined hop, in which case more were run. In, Ga and Zn count as bonded to O, F or N within 2.65, 2.35 and 2.5 Å, and to Cl within 0.35 more. Two anions are bonded within 2.1 Å, or 2.3 with Cl. A metal's count of O leaves out an added O₂. Its bond to O is broken or made if it passes that length by 0.15 Å on both sides.", "film's_making": "The film is modelled by 8 cubic, periodic and stoichiometric cells of 168 atoms, with no surface and no hydrogen of their own. A learned potential cooled each from a melt, at 10 K/ps from 1,900 to 700 K, at no pressure. r²SCAN relaxed the cells to zero pressure, though a cube keeps a shear stress of about 1 GPa, and aged them: it put a vacancy (neutral, and +2) or a proton at each O, or a hydride beside each metal atom, relaxed, undid that and relaxed again, and kept any form that was over 0.04 eV lower with no O–O or metal–metal bond. A wider search can still find lower ones. A sputtered or ALD film isn't made so, and its structure may differ.", "known_errors": "At 14 sites of seven such defects in two compositions, r²SCAN's search was repeated with about twice the starts and paths. Two, of F and Cl in an O's place, found lower starts and hadn't ended. Of the others' 14 lowest barriers, eight stayed within 0.05 eV, and six fell, by 3 to 23%, so a lower hop is often missed. Converged again in cells four times as large, in r²SCAN at the lower cutoff, 13 barriers moved by 0.06 eV (root mean square; 4% of their mean), and one of them by about 20%. Another, which moves 26 atoms, didn't converge there. At the same structures, 94 r²SCAN barriers, none of them O₂'s, differed in VASP by 0.05 eV (root mean square; 4% of their mean), and the oxide ion's by 9%. Against the RPA at the same structures, 131 barriers of F, Cl, N₂ and the oxide ion differed by 8% in r²SCAN, 4% in HSE06, 5% in DD-PBE0 and 14% in HISS (root mean squares, over their mean of 1.3 eV). These defects' prefactors weren't tested, and nor was the harmonic approximation.", "lab_check": "We know of no measured barrier or rate that is surely this defect's, so these values are unchecked.", "cell": {"atoms": "In42 Ga14 Zn14 O98", "side_Å": 12.97, "film's_density_g/cm³": 6.27}, "site": "cell 8, site 108, an O that was chosen at random, apart from its cell's others", "charges": [{"charge": "−1", "start": {"it_is": "a fluoride ion", "its_anions": [{"atom": "F", "its_metals_(and_how_many_O_each_has)": "In at 2.24 Å (4 O), In at 2.35 Å (5 O), In at 2.47 Å (6 O)", "Bader_charge_e": -0.81}]}, "search": "42 relaxations at neighbouring places, 35 NEBs and 34 saddles, some of which may be the same", "hops": [{"hop": "F moves to another place", "its_move_Å": 2.27, "its_metals": {"kept": "In", "lost": "In2", "gained": "Zn"}, "saddles_on_the_way": 2, "film's_change": {"furthest_move": "F by 2.27 Å", "move_over_0.5_Å": "1 F, 3 O, 1 Ga, 1 Zn and 2 In", "bonds_broken": "2 In–O, 1 Ga–O and 1 Zn–O", "bonds_made": "2 In–O and 2 Ga–O"}, "saddle": {"its_unstable_mode_moves_most": "F", "its_anions": [{"atom": "F", "its_metals_(and_how_many_O_each_has)": "In at 2.14 Å (5 O), Zn at 2.47 Å (3 O), In at 2.55 Å (6 O)", "Bader_charge_e": -0.81}], "atoms_within_3.5_Å_of_the_moving_F_xyz": "F 0.00 0.00 0.00; In -0.14 -0.80 -1.98; Zn 2.20 0.93 0.61; In -0.77 -2.28 0.84; O 0.89 -2.33 -0.69; O 0.93 1.88 1.72; O -1.57 -0.67 2.22; O -1.36 0.90 -2.35; In -1.36 1.35 2.34; O -1.61 2.59 0.63; O -1.52 -2.49 -1.26; O 1.64 -0.32 -2.90; O 3.19 -0.61 1.12", "imaginary_wavenumber_cm⁻¹": 110}, "end": {"it_is": "a fluoride ion", "its_anions": [{"atom": "F", "its_metals_(and_how_many_O_each_has)": "Zn at 1.99 Å (3 O), In at 2.13 Å (5 O)", "Bader_charge_e": -0.8}]}, "end_over_the_start_eV": {"r²SCAN": 0.1, "HSE06": 0.03, "DD-PBE0": 0.04, "HISS": 0.06, "HSE06, relaxed": 0.02}, "barrier_eV": {"r²SCAN": 0.71, "HSE06": 0.75, "DD-PBE0": 0.77, "HISS": 0.89, "HSE06, relaxed": 0.75}, "barrier's_range_across_methods": {"eV": 0.18, "percent_of_their_mean": 23}, "zero-point_change_eV": -0.05, "other_saddles_that_slow_it": [{"over_r²SCAN's_highest_eV": {"r²SCAN": -0.01, "HSE06": -0.05, "DD-PBE0": -0.06, "HISS": -0.11}, "imaginary_wavenumber_cm⁻¹": 102, "zero-point_change_eV": -0.03, "prefactor_THz": {"100 °C": 17.0, "250 °C": 16.0, "400 °C": 16.0}}], "rates": {"100 °C": {"prefactor_THz": 38.0, "log10_of_the_rate_per_second": {"r²SCAN": 3.5, "HSE06": 3.3, "DD-PBE0": 3.1, "HISS": 1.5, "HSE06, relaxed": 3.3}, "range_in_decades": 2.0}, "250 °C": {"prefactor_THz": 32.0, "log10_of_the_rate_per_second": {"r²SCAN": 6.2, "HSE06": 6.1, "DD-PBE0": 5.9, "HISS": 4.9, "HSE06, relaxed": 6.1}, "range_in_decades": 1.3}, "400 °C": {"prefactor_THz": 31.0, "log10_of_the_rate_per_second": {"r²SCAN": 7.7, "HSE06": 7.6, "DD-PBE0": 7.5, "HISS": 6.7, "HSE06, relaxed": 7.6}, "range_in_decades": 1.0}}, "notes": ["Its rates count the other saddle given too, while the barrier and the prefactor beside them are those of r²SCAN's highest alone. A height over it is from single points at both saddles, as the search left them, with spin tested only at a narrow gap. Relaxed HSE06 takes HSE06's."]}, {"hop": "F changes places with an O", "its_move_Å": 2.65, "its_metals": {"kept": "In2", "lost": "In", "gained": "Zn"}, "saddles_on_the_way": 4, "at_the_highest": "a rearrangement on the way", "film's_change": {"furthest_move": "F by 2.65 Å", "move_over_0.5_Å": "1 F, 4 O, 1 In and 1 Zn", "bonds_broken": "1 In–O, 1 Ga–O and 4 Zn–O", "bonds_made": "2 In–O, 1 Ga–O and 2 Zn–O"}, "saddle": {"its_unstable_mode_moves_most": "O", "its_anions": [{"atom": "F", "its_metals_(and_how_many_O_each_has)": "Zn at 2.05 Å (3 O), In at 2.24 Å (5 O), In at 2.31 Å (5 O)", "Bader_charge_e": -0.79}], "moving_O's_metals": "Zn at 1.88 Å (3 O), Zn at 1.93 Å (5 O), In at 2.17 Å (6 O)", "atoms_within_3.5_Å_of_the_moving_O_xyz": "O 0.00 0.00 0.00; Zn 0.98 -1.47 -0.67; Zn -1.88 0.32 -0.24; In 1.32 1.50 0.83; In -1.17 -1.89 1.55; F 1.07 -2.32 1.19; O -2.21 0.12 1.77; O -2.27 -1.75 -0.55; O 2.44 0.01 1.78; O 2.44 1.58 -0.99; O -2.21 2.34 -0.36; O 0.32 1.78 2.71; O 2.89 -1.24 -0.86; O -2.54 0.34 -2.24; In -0.79 0.98 -3.18; O 0.73 -0.33 -3.39", "imaginary_wavenumber_cm⁻¹": 76}, "end": {"it_is": "a fluoride ion", "its_anions": [{"atom": "F", "its_metals_(and_how_many_O_each_has)": "Zn at 1.99 Å (3 O), In at 2.21 Å (5 O), In at 2.28 Å (5 O)", "Bader_charge_e": -0.79}]}, "end_over_the_start_eV": {"r²SCAN": 0.58, "HSE06": 0.68, "DD-PBE0": 0.69, "HISS": 0.8, "HSE06, relaxed": 0.69}, "barrier_eV": {"r²SCAN": 1.34, "HSE06": 1.47, "DD-PBE0": 1.48, "HISS": 1.63, "HSE06, relaxed": 1.47}, "barrier's_range_across_methods": {"eV": 0.29, "percent_of_their_mean": 20}, "zero-point_change_eV": -0.03, "rates": {"100 °C": {"prefactor_THz": 5.3, "log10_of_the_rate_per_second": {"r²SCAN": -5.3, "HSE06": -7.1, "DD-PBE0": -7.2, "HISS": -9.2, "HSE06, relaxed": -7.1}, "range_in_decades": 3.9}, "250 °C": {"prefactor_THz": 4.7, "log10_of_the_rate_per_second": {"r²SCAN": -0.2, "HSE06": -1.5, "DD-PBE0": -1.6, "HISS": -3.0, "HSE06, relaxed": -1.5}, "range_in_decades": 2.8}, "400 °C": {"prefactor_THz": 4.5, "log10_of_the_rate_per_second": {"r²SCAN": 2.7, "HSE06": 1.7, "DD-PBE0": 1.6, "HISS": 0.5, "HSE06, relaxed": 1.7}, "range_in_decades": 2.2}}}], "barriers_of_the_other_hops_that_were_found,_in_r²SCAN_at_the_lower_cutoff_eV": [1.47, 1.52, 1.62, 1.88, 2.11], "notes": ["While its hops were searched, it settled 0.05 eV under the first search's lowest form, in r²SCAN, and they start from there."]}], "note_on_the_runs": "A run of rough relaxations has up to four, with the time of all and the steps of the longest.", "run_times": ["rough r²SCAN relaxations of a search, in our DFT code, 12 runs (169 atoms): 164 to 1,632 s each on 4 vCPUs (AMD EPYC, Intel Xeon).", "rough r²SCAN bands, with their saddles and descents, in our DFT code, 35 runs (169 atoms): 293 to 9,109 s each on 4 vCPUs (AMD EPYC, Intel Xeon).", "r²SCAN saddle search and single point, in our DFT code, 2 runs (169 atoms): 215 to 438 s each on 8 vCPUs (AMD EPYC, Intel Xeon).", "single points in HSE06, DD-PBE0, HISS, with the search for lower states, in our DFT code, 2 runs (169 atoms): 854 to 1,006 s each on 16 vCPUs (AMD EPYC).", "HSE06 saddle search and single point, in our DFT code, 2 runs (169 atoms): 848 to 1,084 s each on 16 vCPUs (AMD EPYC, Intel Xeon).", "r²SCAN relaxation and single point, in our DFT code, 2 runs (169 atoms): 373 to 556 s each on 8 vCPUs (Intel Xeon).", "single points in HSE06, DD-PBE0, HISS, with the search for lower states, in our DFT code, 2 runs (169 atoms): 44 to 65 s each on one H100.", "HSE06 relaxation and single point, in our DFT code, 2 runs (169 atoms): 23 to 25 s each on one H100.", "the whole cell's rough r²SCAN force constants, by finite differences, in our DFT code, 3 runs (169 atoms): 13,323 to 14,451 s each on 4 vCPUs (AMD EPYC).", "the whole cell's rough r²SCAN force constants, by finite differences, in our DFT code (169 atoms): 204 s on one H100.", "single points in r²SCAN, HSE06, DD-PBE0, HISS, with the search for lower states, in our DFT code, 2 runs (169 atoms): 47 to 66 s each on one H100."]}